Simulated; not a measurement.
{"material": "P2₁/m MoTe₂(001) on P-3m1 TiS₂(0001)", "family": "metals on semiconductors and insulators", "design": {"substrate": "TiS2", "film": "MoTe2 P2_1/m", "fit": 1}, "method": "One abrupt interface between two stoichiometric slabs in vacuum, at 0 K, with the film strained to the substrate. Indices are on the axes of each space group's standard setting. Each crystal was relaxed beforehand in r²SCAN+rVV10 in VASP. The learned potential PET-MAD ranked its faces and endings, and with D3 chose the arrangement, and but for magnetic metals and some other magnets set the film's thinning and inner displacements and each slab's far face, which DFT holds as they are. r²SCAN+rVV10 in our DFT code (PAW, 480 eV, dipole correction) relaxed up to 6 Å on each side of the interface, and the same atoms of each slab alone, for up to three pairs of endings. The values are those of the pair with the highest work of separation less the cost of its two cuts, which is the potential's less what the bare slabs gain in DFT. Band edges are those of the unstrained bulk crystals in HSE06, plus any spin–orbit shift from r²SCAN in VASP, lined up by the atoms' potentials in each slab's middle, and followed to the interface along any field there.", "check_against_measurements": {"summary": "The barriers were compared with published measurements on 249 pairs, whatever face was measured and with a pair's two barriers related by its measured gap, and were 0.45 eV off for electrons and 0.53 for holes (root mean square), with the largest misses on wide gaps. Their differences between two substrates under one metal beat predicting none, though for electrons only narrowly without the gaps of over 5 eV, but those between two metals on one substrate didn't: they were 0.44 eV off against 0.38, though 70% of those measured at 0.2 eV or more had the right sign. The works were compared with those of 62 pairs, mostly from liquid drops on ceramics or glass and then raised by 28% (the median by which the solid metals' calculated surface energies exceed their liquids' measured surface tensions), and were 0.76 J/m² too high on average, most of all on nitrides, SiC and diamond, and their differences were worse than predicting none (1.04 against 0.54 J/m²). The dipole is unchecked. Where two metals' barriers were calculated to differ by 0.65 eV or more, the measured difference was typically a third of that, so a ranking of metals is the calculation's, and may not hold in real contacts. The 25 electron barriers that were calculated at 0.6 eV or less, with 1.5 eV or more for holes, were 0.5 eV too low on average. About a fifth of the library was added after this comparison: most of its magnets, ordered alloys and semimetals, every crystal of over 24 atoms, and those with Pr, Nd or a noble gas. Eleven electron barriers with those metals, seven of them Cr's, were then 0.77 eV off, or 0.43 without Cr on BN, which was 2.2 eV too low. Three more were stopped unfinished.", "properties": {"electron barrier": {"bar": "missed, with an error in a change of substrate of 0.63 eV, against a bar of 0.40 and 1.31 for predicting no change", "least_change_taken_as_resolved": "0.65 eV"}, "hole barrier": {"bar": "missed, with an error in a change of substrate of 0.80 eV, against a bar of 0.40 and 1.71 for predicting no change", "least_change_taken_as_resolved": "0.8 eV"}}, "failed": {"a barrier's change between two metals on one substrate": "an error of 0.44 eV, against a bar of 0.40 and 0.38 for predicting no change", "work of separation": "an error in a change of 1.04 J/m², against a bar of 0.45 and 0.54 for predicting no change"}}, "known_limit": "Against measurements of liquid metals on crystals with a gap, this method's works of separation did worse than predicting no change. They are those of ideal, clean faces, and can be many times the measured ones, above all on diamond, SiC and nitrides.", "warnings": ["Nothing tests how far the two crystals would react in time, or whether this interface could be grown. Other faces, endings or oxygen contents can give very different values."], "caution": "Some of these results are doubtful; see the notes after them.", "substrate": {"formula": "TiS2", "space_group": "P-3m1", "lattice_lengths_A": [3.412, 3.412, 5.724], "face": "(0001)", "cells_in_the_ending": 1, "outer_planes_before_relaxing": "S, Ti at 1.4 Å, S at 2.8 Å", "on_the_relaxed_bare_face": "each element's outermost atom lies at a depth of 0.0 Å for S and 1.4 Å for Ti", "hse06_gap_eV": 0.61, "r2scan_rvv10_gap_without_spin_orbit_coupling_eV": 0.12, "spin_orbit_coupling_included": false, "bare_ionisation_energy_eV": 6.28, "bare_electron_affinity_eV": 5.67}, "film": {"formula": "MoTe2", "space_group": "P2_1/m", "lattice_lengths_A": [6.331, 3.497, 14.167], "face": "(001)", "cells_in_the_ending": 1, "outer_planes_before_relaxing": "Te, Te at 0.6 Å, Mo₂ at 2.1 Å", "on_the_relaxed_bare_face": "each element's outermost atom lies at a depth of 0.0 Å for Te and 1.9 Å for Mo", "note": "The lattice lengths are the unstrained crystal's, and the bare levels the strained film's.", "bare_work_function_eV": 4.84}, "fit": "6 cells of MoTe₂(001) on 13 of TiS₂(0001), with [130] along [7-5-20], in 131.1 Å² and 228 atoms; the film is strained by +1.6% and −2.8% in the plane and +1.2% along its normal", "values": {"electron_barrier_eV": 0.31, "hole_barrier_eV": 0.3, "work_of_separation_J_per_m2": 0.32, "shortest_distance_across_A": 3.41, "interface_dipole_eV": -1.14}, "standard_errors": {"electron_barrier_eV": 0.2, "hole_barrier_eV": 0.2, "interface_dipole_eV": 0.2, "shortest_distance_across_A": 0.02}, "definitions": {"electron_barrier_eV": "The substrate's conduction edge less the Fermi level.", "hole_barrier_eV": "The Fermi level less the substrate's valence edge.", "work_of_separation_J_per_m2": "The energy to part the interface into two relaxed slabs, with the film still strained.", "shortest_distance_across_A": "The shortest distance between an atom of the substrate and one of the film.", "interface_dipole_eV": "How far joining raises the film's levels against the substrate's, from where a common vacuum level puts them.", "standard_errors": "Rough allowances for tied endings, a field in a slab, charge in r²SCAN's bands or a semimetal's gap on the k-mesh. They aren't statistical, and leave out the method's own error."}, "search": ["the learned potential PET-MAD, with D3's dispersion, relaxed 64 placings of 2 pairs of endings, and has a work of separation of 0.44 J/m² for this one", "TiS₂ ends, before relaxing and in one cell of its face, in S, Ti at 1.4 Å, S at 2.8 Å", "MoTe₂ ends, before relaxing and in one cell of its face, in Te, Te at 0.6 Å, Mo₂ at 2.1 Å"], "other_endings": ["in the same DFT with MoTe₂ ending in another arrangement of the same planes, which ranks 0.00 J/m² behind: electron barrier 0.31 eV, hole barrier 0.30 eV, dipole −1.16 eV and work of separation 0.32 J/m², with a bare work function of 4.82 eV for MoTe₂ and Te–S nearest across (its joined cell's furthest atom, of Te, moved 0.16 Å; less sure, for charge in r²SCAN's own bands)", "another pair of endings ties with the first, in this ranking or in the potential's alone, so its values could have come first"], "bonding": "shortest distance across 3.41 Å (Te–S, the film's atom first); contacts within 1.17 times their covalent radii and 0.7 Å of both atoms' shortest: none", "structure": {"cell_A": [[-3.412, 11.82, 0.0], [-8.53, -8.865, 0.0], [0.0, 0.0, 48.0]], "symbols": "S Ti S S Ti S S Ti S S Ti S S Ti S S Ti S S Ti S S Ti S S Ti S S Ti S S Ti S S Ti S S Ti S S Ti S S Ti S S Ti S S Ti S S Ti S S Ti S S Ti S S Ti S S Ti S S Ti S S Ti S S Ti S S Ti S S Ti S S Ti S S Ti S S Ti S S Ti S S Ti S S Ti S S Ti S S Ti S S Ti S S Ti S S Ti S S Ti S S Ti S S Ti S S Ti S S Ti S S Ti S S Ti S S Ti S S Ti S S Ti S S Ti S S Ti S S Ti S S Ti S Te Te Mo Mo Te Te Te Te Mo Mo Te Te Te Te Mo Mo Te Te Te Te Mo Mo Te Te Te Te Mo Mo Te Te Te Te Mo Mo Te Te Te Te Mo Mo Te Te Te Te Mo Mo Te Te Te Te Mo Mo Te Te Te Te Mo Mo Te Te Te Te Mo Mo Te Te Te Te Mo Mo Te Te", "substrate_atoms": 156, "positions_from_the_learned_potential_A": [[-5.12, -4.93, 6.9], [-6.83, -5.92, 8.31], [-6.83, -3.94, 9.72], [-5.12, -4.93, 12.63], [-6.82, -5.91, 14.03], [-6.82, -3.94, 15.44], [-5.12, -4.93, 18.35], [-6.82, -5.91, 19.76], [-6.82, -3.94, 21.16], [-5.11, -4.91, 24.07], [-6.83, -5.89, 25.47], [-6.82, -3.93, 26.89], [-6.83, -1.98, 6.9], [-8.54, -2.97, 8.31], [-8.53, -0.99, 9.72], [-6.82, -1.97, 12.63], [-8.53, -2.96, 14.03], [-8.53, -0.98, 15.44], [-6.82, -1.97, 18.35], [-8.53, -2.96, 19.76], [-8.53, -0.98, 21.16], [-6.82, -1.97, 24.07], [-8.52, -2.94, 25.47], [-8.53, -0.98, 26.9], [-8.53, 0.98, 6.9], [-10.24, -0.01, 8.31], [-10.24, 1.97, 9.72], [-8.53, 0.98, 12.63], [-10.24, 0.0, 14.03], [-10.24, 1.97, 15.44], [-8.53, 0.98, 18.35], [-10.24, 0.0, 19.76], [-10.24, 1.97, 21.16], [-8.54, 0.99, 24.06], [-10.22, 0.01, 25.47], [-10.23, 1.99, 26.9], [-3.41, -1.98, 6.9], [-5.12, -2.97, 8.31], [-5.12, -0.99, 9.72], [-3.41, -1.97, 12.63], [-5.12, -2.96, 14.03], [-5.12, -0.98, 15.44], [-3.41, -1.97, 18.35], [-5.12, -2.96, 19.76], [-5.12, -0.98, 21.16], [-3.41, -1.96, 24.08], [-5.11, -2.95, 25.47], [-5.14, -0.97, 26.88], [-5.12, 0.98, 6.9], [-6.83, -0.01, 8.31], [-6.83, 1.97, 9.72], [-5.12, 0.98, 12.63], [-6.82, 0.0, 14.03], [-6.82, 1.97, 15.44], [-5.12, 0.98, 18.35], [-6.82, 0.0, 19.76], [-6.82, 1.97, 21.16], [-5.12, 0.99, 24.07], [-6.83, 0.01, 25.45], [-6.85, 2.0, 26.83], [-6.83, 3.93, 6.9], [-8.54, 2.94, 8.31], [-8.53, 4.92, 9.72], [-6.82, 3.94, 12.63], [-8.53, 2.96, 14.03], [-8.53, 4.93, 15.44], [-6.82, 3.94, 18.35], [-8.53, 2.96, 19.76], [-8.53, 4.93, 21.16], [-6.82, 3.96, 24.06], [-8.55, 2.98, 25.44], [-8.53, 4.95, 26.86], [-1.71, 0.98, 6.9], [-3.42, -0.01, 8.31], [-3.41, 1.97, 9.72], [-1.71, 0.98, 12.63], [-3.41, 0.0, 14.03], [-3.41, 1.97, 15.44], [-1.71, 0.98, 18.35], [-3.41, 0.0, 19.76], [-3.41, 1.97, 21.16], [-1.71, 0.97, 24.07], [-3.42, 0.01, 25.48], [-3.42, 1.97, 26.89], [-3.41, 3.93, 6.9], [-5.12, 2.94, 8.31], [-5.12, 4.92, 9.72], [-3.41, 3.94, 12.63], [-5.12, 2.96, 14.03], [-5.12, 4.93, 15.44], [-3.41, 3.94, 18.35], [-5.12, 2.96, 19.76], [-5.12, 4.93, 21.16], [-3.41, 3.94, 24.06], [-5.11, 2.97, 25.46], [-5.11, 4.93, 26.89], [-5.12, 6.89, 6.9], [-6.83, 5.9, 8.31], [-6.83, 7.88, 9.72], [-5.12, 6.9, 12.63], [-6.82, 5.91, 14.03], [-6.82, 7.88, 15.44], [-5.12, 6.9, 18.35], [-6.82, 5.91, 19.76], [-6.82, 7.88, 21.16], [-5.11, 6.91, 24.07], [-6.81, 5.92, 25.46], [-6.82, 7.89, 26.91], [-10.24, 3.93, 6.9], [-3.42, 11.81, 8.31], [-8.53, -6.9, 9.72], [-10.24, 3.94, 12.63], [0.0, 0.0, 14.03], [-8.53, -6.9, 15.44], [-10.24, 3.94, 18.35], [0.0, 0.0, 19.76], [-8.53, -6.9, 21.16], [-10.25, 3.95, 24.06], [-11.93, 2.95, 25.47], [-8.53, -6.9, 26.88], [-8.53, -4.93, 6.9], [-1.71, 2.94, 8.31], [-1.71, 4.92, 9.72], [-8.53, -4.93, 12.63], [-1.71, 2.96, 14.03], [-1.71, 4.93, 15.44], [-8.53, -4.93, 18.35], [-1.71, 2.96, 19.76], [-1.71, 4.93, 21.16], [-8.53, -4.92, 24.07], [-1.7, 2.94, 25.45], [-1.69, 4.9, 26.86], [-10.24, -1.98, 6.9], [-3.42, 5.9, 8.31], [-3.41, 7.88, 9.72], [-10.24, -1.97, 12.63], [-3.41, 5.91, 14.03], [-3.41, 7.88, 15.44], [-10.24, -1.97, 18.35], [-3.41, 5.91, 19.76], [-3.41, 7.88, 21.16], [-10.23, -1.96, 24.07], [-3.4, 5.9, 25.46], [-3.39, 7.87, 26.87], [-3.41, 9.84, 6.9], [-5.12, 8.85, 8.31], [-1.71, -0.99, 9.72], [-3.41, 9.85, 12.63], [-5.12, 8.87, 14.03], [-1.71, -0.98, 15.44], [-3.41, 9.85, 18.35], [-5.12, 8.87, 19.76], [-1.71, -0.98, 21.16], [-3.41, 9.85, 24.08], [-5.12, 8.87, 25.49], [-1.7, -0.98, 26.9], [-1.76, 1.06, 41.1], [-2.59, -2.37, 40.55], [-0.91, -0.61, 39.14], [-4.91, -2.21, 38.94], [-3.23, -0.46, 37.56], [-8.33, -8.31, 36.98], [-1.72, -1.45, 34.1], [-0.93, 1.99, 33.53], [-2.59, 0.22, 32.15], [-2.87, -2.61, 31.95], [-0.3, 0.08, 30.5], [-3.68, -0.95, 29.98], [-6.02, -3.37, 41.1], [-6.86, -6.8, 40.55], [-5.17, -5.04, 39.14], [-0.65, 2.23, 38.94], [-7.5, -4.89, 37.56], [-4.07, -3.88, 36.98], [-6.05, -5.91, 34.12], [-5.17, -2.49, 33.53], [-6.86, -4.21, 32.14], [-7.22, -6.97, 31.93], [-4.55, -4.39, 30.55], [-7.98, -5.33, 29.94], [-11.14, 1.56, 41.1], [-3.45, 6.99, 40.55], [-10.29, -0.12, 39.14], [-5.77, 7.15, 38.94], [-4.08, 8.9, 37.56], [-9.18, 1.04, 36.98], [-2.58, 7.92, 34.07], [-10.26, 2.48, 33.43], [-3.46, 9.59, 32.11], [-3.71, 6.76, 31.94], [-9.64, 0.52, 30.53], [-4.6, 8.41, 29.98], [-6.88, 5.99, 41.1], [-7.71, 2.56, 40.55], [-6.02, 4.31, 39.14], [-10.03, 2.72, 38.94], [-8.35, 4.47, 37.56], [-4.92, 5.48, 36.98], [-6.86, 3.45, 34.09], [-6.05, 6.88, 33.48], [-7.79, 5.13, 32.17], [-7.86, 2.2, 31.94], [-5.43, 4.97, 30.6], [-8.87, 3.9, 30.05], [-8.58, -0.91, 41.1], [-9.42, -4.34, 40.55], [-7.73, -2.58, 39.14], [-3.21, 4.69, 38.94], [-10.06, -2.43, 37.56], [-6.62, -1.42, 36.98], [-8.58, -3.45, 34.11], [-7.7, -0.04, 33.53], [-9.39, -1.78, 32.14], [-9.68, -4.58, 31.92], [-7.09, -1.93, 30.51], [-2.03, 5.98, 29.98], [-4.32, 3.53, 41.1], [-5.15, 0.1, 40.55], [-3.47, 1.85, 39.14], [-7.47, 0.26, 38.94], [-5.79, 2.0, 37.56], [-2.36, 3.01, 36.98], [-4.3, 0.98, 34.13], [-3.47, 4.44, 33.49], [-5.11, 2.63, 32.15], [-5.38, -0.2, 31.95], [-2.82, 2.52, 30.51], [-6.2, 1.46, 29.97]], "relaxed_positions_A": [[-5.12, -4.93, 6.9], [-6.83, -5.92, 8.31], [-6.83, -3.94, 9.72], [-5.12, -4.93, 12.63], [-6.82, -5.91, 14.03], [-6.82, -3.94, 15.44], [-5.12, -4.93, 18.35], [-6.82, -5.91, 19.76], [-6.82, -3.94, 21.16], [-5.12, -4.92, 24.07], [-6.83, -5.9, 25.47], [-6.82, -3.95, 26.9], [-6.83, -1.98, 6.9], [-8.54, -2.97, 8.31], [-8.53, -0.99, 9.72], [-6.82, -1.97, 12.63], [-8.53, -2.96, 14.03], [-8.53, -0.98, 15.44], [-6.82, -1.97, 18.35], [-8.53, -2.96, 19.76], [-8.53, -0.98, 21.16], [-6.83, -1.98, 24.07], [-8.53, -2.96, 25.48], [-8.53, -0.99, 26.91], [-8.53, 0.98, 6.9], [-10.24, -0.01, 8.31], [-10.24, 1.97, 9.72], [-8.53, 0.98, 12.63], [-10.24, 0.0, 14.03], [-10.24, 1.97, 15.44], [-8.53, 0.98, 18.35], [-10.24, 0.0, 19.76], [-10.24, 1.97, 21.16], [-8.54, 0.98, 24.06], [-10.23, -0.0, 25.48], [-10.23, 1.97, 26.9], [-3.41, -1.98, 6.9], [-5.12, -2.97, 8.31], [-5.12, -0.99, 9.72], [-3.41, -1.97, 12.63], [-5.12, -2.96, 14.03], [-5.12, -0.98, 15.44], [-3.41, -1.97, 18.35], [-5.12, -2.96, 19.76], [-5.12, -0.98, 21.16], [-3.41, -1.97, 24.09], [-5.12, -2.96, 25.48], [-5.15, -0.98, 26.89], [-5.12, 0.98, 6.9], [-6.83, -0.01, 8.31], [-6.83, 1.97, 9.72], [-5.12, 0.98, 12.63], [-6.82, 0.0, 14.03], [-6.82, 1.97, 15.44], [-5.12, 0.98, 18.35], [-6.82, 0.0, 19.76], [-6.82, 1.97, 21.16], [-5.12, 0.98, 24.07], [-6.84, -0.0, 25.46], [-6.85, 1.98, 26.84], [-6.83, 3.93, 6.9], [-8.54, 2.94, 8.31], [-8.53, 4.92, 9.72], [-6.82, 3.94, 12.63], [-8.53, 2.96, 14.03], [-8.53, 4.93, 15.44], [-6.82, 3.94, 18.35], [-8.53, 2.96, 19.76], [-8.53, 4.93, 21.16], [-6.82, 3.95, 24.06], [-8.54, 2.96, 25.44], [-8.53, 4.93, 26.86], [-1.71, 0.98, 6.9], [-3.42, -0.01, 8.31], [-3.41, 1.97, 9.72], [-1.71, 0.98, 12.63], [-3.41, 0.0, 14.03], [-3.41, 1.97, 15.44], [-1.71, 0.98, 18.35], [-3.41, 0.0, 19.76], [-3.41, 1.97, 21.16], [-1.71, 0.97, 24.08], [-3.42, -0.0, 25.49], [-3.42, 1.96, 26.89], [-3.41, 3.93, 6.9], [-5.12, 2.94, 8.31], [-5.12, 4.92, 9.72], [-3.41, 3.94, 12.63], [-5.12, 2.96, 14.03], [-5.12, 4.93, 15.44], [-3.41, 3.94, 18.35], [-5.12, 2.96, 19.76], [-5.12, 4.93, 21.16], [-3.41, 3.93, 24.06], [-5.12, 2.95, 25.47], [-5.11, 4.92, 26.89], [-5.12, 6.89, 6.9], [-6.83, 5.9, 8.31], [-6.83, 7.88, 9.72], [-5.12, 6.9, 12.63], [-6.82, 5.91, 14.03], [-6.82, 7.88, 15.44], [-5.12, 6.9, 18.35], [-6.82, 5.91, 19.76], [-6.82, 7.88, 21.16], [-5.12, 6.9, 24.08], [-6.82, 5.91, 25.47], [-6.82, 7.88, 26.91], [-10.24, 3.93, 6.9], [-3.42, 11.81, 8.31], [-8.53, -6.9, 9.72], [-10.24, 3.94, 12.63], [0.0, 0.0, 14.03], [-8.53, -6.9, 15.44], [-10.24, 3.94, 18.35], [0.0, 0.0, 19.76], [-8.53, -6.9, 21.16], [-10.25, 3.94, 24.06], [-11.94, 2.94, 25.48], [-8.53, -6.91, 26.89], [-8.53, -4.93, 6.9], [-1.71, 2.94, 8.31], [-1.71, 4.92, 9.72], [-8.53, -4.93, 12.63], [-1.71, 2.96, 14.03], [-1.71, 4.93, 15.44], [-8.53, -4.93, 18.35], [-1.71, 2.96, 19.76], [-1.71, 4.93, 21.16], [-8.53, -4.93, 24.07], [-1.71, 2.93, 25.46], [-1.7, 4.9, 26.87], [-10.24, -1.98, 6.9], [-3.42, 5.9, 8.31], [-3.41, 7.88, 9.72], [-10.24, -1.97, 12.63], [-3.41, 5.91, 14.03], [-3.41, 7.88, 15.44], [-10.24, -1.97, 18.35], [-3.41, 5.91, 19.76], [-3.41, 7.88, 21.16], [-10.23, -1.97, 24.08], [-3.41, 5.9, 25.47], [-3.4, 7.86, 26.88], [-3.41, 9.84, 6.9], [-5.12, 8.85, 8.31], [-1.71, -0.99, 9.72], [-3.41, 9.85, 12.63], [-5.12, 8.87, 14.03], [-1.71, -0.98, 15.44], [-3.41, 9.85, 18.35], [-5.12, 8.87, 19.76], [-1.71, -0.98, 21.16], [-3.42, 9.84, 24.08], [-5.12, 8.86, 25.49], [-1.71, -0.99, 26.91], [-1.63, 1.2, 41.41], [-2.46, -2.23, 40.86], [-0.77, -0.48, 39.45], [-4.78, -2.07, 39.24], [-3.1, -0.32, 37.86], [-8.2, -8.18, 37.29], [-1.78, -1.51, 34.27], [-0.95, 1.92, 33.66], [-2.64, 0.16, 32.32], [-2.9, -2.68, 32.11], [-0.33, -0.0, 30.71], [-3.75, -1.02, 30.16], [-5.89, -3.23, 41.41], [-6.72, -6.66, 40.86], [-5.04, -4.91, 39.45], [-0.52, 2.36, 39.24], [-7.36, -4.76, 37.86], [-3.93, -3.75, 37.29], [-6.05, -5.95, 34.27], [-5.21, -2.53, 33.68], [-6.91, -4.28, 32.31], [-7.17, -7.1, 32.09], [-4.59, -4.44, 30.72], [-8.02, -5.43, 30.14], [-11.01, 1.69, 41.41], [-3.31, 7.13, 40.86], [-10.16, 0.02, 39.45], [-5.63, 7.29, 39.24], [-3.95, 9.03, 37.86], [-9.05, 1.18, 37.29], [-2.63, 7.85, 34.27], [-10.33, 2.4, 33.65], [-3.5, 9.52, 32.31], [-3.75, 6.69, 32.1], [-9.7, 0.48, 30.72], [-4.63, 8.35, 30.15], [-6.74, 6.12, 41.41], [-7.58, 2.69, 40.86], [-5.89, 4.45, 39.45], [-9.9, 2.85, 39.24], [-8.22, 4.6, 37.86], [-4.78, 5.61, 37.29], [-6.9, 3.41, 34.27], [-6.08, 6.83, 33.66], [-7.77, 5.07, 32.31], [-8.0, 2.23, 32.11], [-5.45, 4.92, 30.74], [-8.89, 3.88, 30.16], [-8.45, -0.77, 41.41], [-9.28, -4.2, 40.86], [-7.6, -2.45, 39.45], [-3.07, 4.82, 39.24], [-9.92, -2.29, 37.86], [-6.49, -1.28, 37.29], [-8.6, -3.49, 34.27], [-7.77, -0.07, 33.68], [-9.47, -1.82, 32.32], [-9.71, -4.64, 32.1], [-7.14, -1.97, 30.72], [-2.06, 5.9, 30.16], [-4.18, 3.66, 41.41], [-5.02, 0.23, 40.86], [-3.33, 1.99, 39.45], [-7.34, 0.39, 39.24], [-5.66, 2.14, 37.86], [-2.23, 3.15, 37.29], [-4.33, 0.95, 34.28], [-3.51, 4.38, 33.66], [-5.2, 2.61, 32.32], [-5.44, -0.22, 32.12], [-2.88, 2.46, 30.72], [-6.3, 1.43, 30.16]], "largest_force_eV_per_A": 0.078}, "notes_on_the_results": {"warnings": ["The Fermi level has reached r²SCAN's own conduction band, whose carriers hold it back, so the barriers are less sure. The edges are read just behind the relaxed atoms.", "MoTe₂ has few states at its Fermi level, which its faces, strain or doping can therefore move, and it's calculated without spin–orbit coupling."]}, "run_times": ["structure search with the learned potential PET-MAD and D3 (228 atoms): 284 s on 16 vCPUs (AMD EPYC).", "r²SCAN+rVV10 potentials and edges of a bulk crystal in our DFT code (3 atoms): 9 s on 16 vCPUs (Intel Xeon).", "HSE06 band edges of a bulk crystal in our DFT code (3 atoms): 12 s on 16 vCPUs (Intel Xeon).", "r²SCAN+rVV10 relaxation of a slab in our DFT code, 5 runs (72 to 228 atoms): 27 to 1,988 s each on 16 vCPUs (AMD EPYC, Intel Xeon).", "r²SCAN+rVV10 single point of a slab in our DFT code, 3 runs (156 to 228 atoms): 159 to 596 s each on 60 vCPUs (AMD EPYC, Intel Xeon).", "r²SCAN+rVV10 single point of a slab in our DFT code, 2 runs (72 atoms): 183 to 283 s each on 16 vCPUs (Intel Xeon)."]}